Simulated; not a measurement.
{"property": "nucleation of a metal on a surface: a small cluster, flat against heaped", "metal": "Pt", "atoms": 3, "substrate": "bare RuAl(110)", "series": ["Pt clusters on bare RuAl(110), by the number of atoms", "Clusters of 3 atoms on bare RuAl(110), by the metal", "Clusters of 3 Pt atoms, by the substrate"], "slab": "The slab was cut from the bulk crystal, with 4 atomic layers. The lowest 2 are held at the bulk's places. Its cell has 64 atoms. In r²SCAN+rVV10 this slab is slightly lower with weak magnetic moments, which may be an artefact of the functional.", "method": "Plane-wave PAW DFT, with a dipole correction, a 3×3 k-mesh and 0.15 eV of Gaussian smearing, from which the energies are extrapolated to none. PBEsol (cutoff 420 eV) chose the structures. r²SCAN+rVV10 (570 eV) and RPBE (420 eV) relaxed those again wherever they give a value, with no wider search. All are on r²SCAN+rVV10's lattice. In the DFT code each final energy had a search for lower electronic states with collinear spins, which doesn't try every magnetic order. There is no spin–orbit, zero-point or thermal term, and no vibrations were calculated. The free atom is in each method's lowest state, which needn't be the real atom's.", "search": "The learned potentials PET-MAD-S v1.6.0 and PET-OMat-S v1.0.0 (with D3) and a third one relaxed 390 random, grown and altered starts, and any that split or came within 4.3 Å of its periodic image was dropped. PBEsol at 420 eV on a 2×2 k-mesh shifted off Γ began to relax 17 of their low structures, and went on with 4, of which 3 had the full settings. A potential also chose some of the relaxations' steps, but every structure here ends on DFT's own forces (at most 0.06 eV/Å, or 0.08 in the other relaxed methods).", "definitions": "A cluster is heaped if an atom sits on top of others, or stands over 1.2 Å above one and clearly further from the slab, so an upright one counts. Any other is called flat, and can be tilted, puckered or even three-dimensional. Either may be a saddle. One under which a bond of the slab has parted counts apart, as reacted. Reactions, alloying and defects weren't searched for. But for their difference, the energies are of the lower of flat and heaped, and a positive binding is a gain.", "known_errors": "This method missed our own marks against measurements. In r²SCAN+rVV10, dimers' binding on metals had a median error of 47% (0.09 eV; always guessing the measured median gives 34%), too strong in 6 of 14, with the right sign in 10 of 11 changes over 0.1 eV. Lone atoms' binding, nearly all on metals, had a median error of 26% (0.53 eV; always guessing the measured median gives 15%), too strong in 21 of 26, with the right sign in 48 of 62 changes over 0.1 eV. Whether the flat cluster of six is the lower gave the observed wetting in 50 of 59 pairs, and wrongly said 'wets' in 9 and 'does not wet' in 0, while guessing that metals alone are wetted gets 50. No nitride, silica or passivated face was among these. A search of twice the effort from another seed, on 25 random pairs of this sort, ended over 0.1 eV lower for 8 of 129 structures and as much higher for 1 (by at most 1.2 eV, or 11% of that one's binding against free atoms). It found 6 forms that the first hadn't, and missed 3. With a denser mesh (and a metal one layer thicker) or a wider sheet, the binding per atom of 12 clusters of four against free atoms moved by at most 0.09 eV (2%). Heaped less flat moved by at most 0.11 eV (10% of its mean size), but for one case whose new search missed the lowest heap, by 2.0 eV.", "doubts": ["Some of these results are doubtful; see the notes after them."], "energies_eV": {"heaped less flat, for the whole cluster (positive if flat is lower)": {"PBEsol": 1.89, "r²SCAN+rVV10": 1.99, "RPBE": 1.51}, "binding per atom, against lone adatoms": {"PBEsol": 0.24, "r²SCAN+rVV10": 0.18, "RPBE": 0.12}, "binding of the last atom, against a lone adatom": {"PBEsol": 0.62, "r²SCAN+rVV10": 0.56, "RPBE": 0.37}, "energy per atom over the bulk metal": {"PBEsol": 0.1, "r²SCAN+rVV10": 0.09, "RPBE": -0.15}, "binding per atom, against free atoms": {"PBEsol": 6.32, "r²SCAN+rVV10": 6.02, "RPBE": 4.97}}, "agreement_on_the_sign": {"heaped less flat, for the whole cluster (positive if flat is lower)": "all 3 methods agree", "binding per atom, against lone adatoms": "all 3 methods agree"}, "structures_in_PBEsol": {"surface_cell_ang": [[11.91, 0.0], [-5.95, 8.42]], "flat": {"shape": "a line", "raised_atoms": 0, "distances_between_neighbours_ang": [2.6, 2.6], "each_atom's_nearest_in_the_slab_ang": ["Al 2.41, Al 2.43, Ru 2.65, Ru 2.66", "Al 2.41, Al 2.43, Ru 2.66, Ru 2.66", "Ru 2.56, Ru 2.57, Al 2.69, Al 2.71"], "heights_over_the_clean_slab's_highest_atom_but_H_ang": [1.74, 1.74, 1.88], "largest_move_of_a_slab_atom_but_H_ang": 0.32, "bader_charge_e": -2.6, "atoms'_Hirshfeld_moments_muB": [0.0, 0.0, 0.0], "moment_of_the_cell_muB": 0.0, "work_function_eV": 4.86, "binding_within_the_cluster_lifted_off_and_frozen_eV": 6.57, "binding_of_that_frozen_cluster_to_the_slab_eV": 12.38, "distance_to_its_periodic_image_ang": 5.1, "atoms_from_its_middle_ang": ["Pt 1.53 2.10 -0.05", "Pt -1.54 -2.10 -0.05", "Pt 0.00 0.00 0.09"], "nearest_slab_atoms_ang": ["Al -3.17 -2.27 -1.81", "Al 3.17 2.28 -1.81", "Al -0.19 1.97 -1.75", "Al 0.20 -1.96 -1.74", "Ru -1.78 -0.07 -1.75", "Ru 1.79 0.08 -1.75", "Ru -1.30 -4.13 -1.75", "Ru 1.31 4.14 -1.74"]}, "heaped": {"shape": "planar", "raised_atoms": 1, "distances_between_neighbours_ang": [2.45, 2.45, 3.3], "each_atom's_nearest_in_the_slab_ang": ["Al 2.47, Ru 2.48, Ru 2.48", "Al 2.47, Ru 2.48, Ru 2.48", "Al 3.65"], "heights_over_the_clean_slab's_highest_atom_but_H_ang": [1.87, 1.87, 3.68], "largest_move_of_a_slab_atom_but_H_ang": 0.1, "bader_charge_e": -1.38, "atoms'_Hirshfeld_moments_muB": [0.0, 0.0, 0.0], "moment_of_the_cell_muB": 0.0, "work_function_eV": 4.94, "binding_within_the_cluster_lifted_off_and_frozen_eV": 7.22, "binding_of_that_frozen_cluster_to_the_slab_eV": 9.83, "distance_to_its_periodic_image_ang": 7.9, "atoms_from_its_middle_ang": ["Pt 0.00 1.65 -0.60", "Pt 0.00 -1.65 -0.60", "Pt 0.00 0.00 1.21"], "nearest_slab_atoms_ang": ["Al 0.00 0.00 -2.45", "Ru 1.54 -2.15 -2.48", "Ru -1.54 2.16 -2.48", "Ru -1.54 -2.15 -2.48", "Ru 1.54 2.16 -2.48", "Al 0.00 -4.23 -2.38", "Al 0.00 4.24 -2.39"]}}, "lone_adatom": {"binding_against_the_free_atom_eV": {"PBEsol": 6.08, "r²SCAN+rVV10": 5.84, "RPBE": 4.86}, "in_PBEsol": {"each_atom's_nearest_in_the_slab_ang": ["Al 2.39, Al 2.39, Ru 2.65, Ru 2.65"], "heights_over_the_clean_slab's_highest_atom_but_H_ang": [1.72], "largest_move_of_a_slab_atom_but_H_ang": 0.16, "bader_charge_e": -1.08, "atoms'_Hirshfeld_moments_muB": [0.0], "moment_of_the_cell_muB": 0.0, "work_function_eV": 4.68}}, "free_atom's_unpaired_electrons": {"PBEsol": 2.0, "r²SCAN+rVV10": 2.0, "RPBE": 2.0}, "bulk_metal_cohesive_energy_eV": {"PBEsol": 6.41, "r²SCAN+rVV10": 6.11, "RPBE": 4.83}, "clean_slab_in_PBEsol": {"work_function_eV": 4.78}, "other_runs": "Those of the lone adatom, the clean slab and the other references are in this pair's record of two atoms, and each smaller cluster's in its own.", "notes_on_the_results": {"doubts": ["The program questioned the state or energy of the flat cluster of 2 in r²SCAN+rVV10 (unconfirmed_state), the heaped cluster of 2 in r²SCAN+rVV10 (unconfirmed_state), the free atom in PBEsol (fractionally_occupied_shell) and the clean slab in r²SCAN+rVV10 (lower_energy_magnetic_state).", "The clean slab is magnetic in r²SCAN+rVV10, which may be an artefact, and the energies there include whatever of that magnetism the metal quenches."]}, "run_times": ["relaxations with a learned potential, and not DFT, 4 runs (67 atoms): 1 to 17 s each on one shared H100.", "search for a cluster's structures on the learned potential PET-MAD-S v1.6.0 (67 atoms): 184 s on 8 vCPUs (Intel Xeon).", "search for a cluster's structures on the learned potential PET-OMat-S v1.0.0 (67 atoms): 306 s on 8 vCPUs (AMD EPYC).", "PBEsol points of a first look at a cluster, in the DFT code, 9 runs (67 atoms): 9 to 13 s each on one H100.", "PBEsol points of a first look at a cluster (first steps chosen on PET-MAD-S v1.6.0, corrected to them), in the DFT code, 5 runs (67 atoms): 17 to 20 s each on one H100.", "PBEsol points of a first look at a cluster (first steps chosen on PET-OMat-S v1.0.0, corrected to them), in the DFT code, 3 runs (67 atoms): 15 to 16 s each on one H100.", "PBEsol points that relax a cluster, with the search for lower states (first steps chosen on PET-MAD-S v1.6.0, corrected to them), in the DFT code (67 atoms): 23 s on one H100.", "PBEsol points that relax a cluster, with the search for lower states, in the DFT code, 2 runs (67 atoms): 26 to 27 s each on one H100.", "r²SCAN+rVV10 points that relax a cluster, with the search for lower states, in the DFT code, 2 runs (67 atoms): 43 to 52 s each on one H100.", "RPBE points that relax a cluster, with the search for lower states, in the DFT code, 2 runs (67 atoms): 25 to 37 s each on one H100.", "PBEsol single points of a cluster lifted off its slab, with the search for lower states, in the DFT code, 2 runs (3 atoms): 11 to 12 s each on one H100."]}